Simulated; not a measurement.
{"formula": "Ni3CuSi6", "space_group": "R-3m", "property": "Bader charges", "method": {"name": "r²SCAN, with Bader's analysis of the density", "program": "our DFT code", "known_error": "In our tests on over 100 crystals, our DFT code's and VASP's mean charges of an element differed by 0.01 e in the median, and by about 0.3 e at most, in perchlorates, where our DFT code's match a calculation with all the electrons."}, "notes": ["Sites are numbered by element in the order of the structure's list, and are given only where an element's atoms differ by 0.05 e or more.", "A Bader charge is not an oxidation state: in a salt it's usually smaller, and in an alloy it also counts how the atoms share the space.", "Our own script averages the atoms' charges, and gives any maximum of the density on a bond between two like atoms of a non-metal or metalloid to those atoms.", "Electrons between the atoms, as in an electride, count as an atom's unless the density has a maximum there."], "values": {"mean_charges_e": {"Ni": -1.04, "Cu": -0.03, "Si": 0.52}, "charges_of_unlike_sites_e": {"Ni1": -1.15, "Ni2": -0.98, "Si1": 0.59, "Si2": 0.36, "Si3": 0.62}, "mean_basin_volumes_Å3": {"Ni": 13.2, "Cu": 13.2, "Si": 13.0}}, "structure": {"cell": {"a": 3.722, "c": 32.752}, "sites": [["Ni", "3a", 0, 0, 0], ["Ni", "6c", 0, 0, 0.4277], ["Cu", "3b", 0, 0, 0.5], ["Si", "6c", 0, 0, 0.0719], ["Si", "6c", 0, 0, 0.2093], ["Si", "6c", 0, 0, 0.3585]], "relaxed_in": "r²SCAN", "starting_structure": "a guess, made by putting other elements into another crystal's structure, and relaxing or resizing it with learned potentials"}, "ground_state": {"method": "r²SCAN", "program": "our DFT code", "energy_above_hull_meV_per_atom": 12, "magnetic_order": "none"}, "run_times": {"this_property": ["Our DFT code, r²SCAN single point with Bader charges (10 atoms, 784 k-points): 43 s on 4 vCPUs (AMD EPYC)."]}}